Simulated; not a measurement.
{"series": "Pt in place of Mo at the dislocations of Mo", "what_changes": "the dislocation", "about": "These values are gathered from the members' own records, and the series may have further members that aren't given here. A pair of members is compared in the methods that have both. The methods disagree on it if two put it in opposite orders, each by more than any stated margin, and it's otherwise too close to tell if one is within that margin. Signs are counted likewise. A percentage is null where the mean size is within the margin. Agreement between methods doesn't show that they're right.", "quantities": [{"quantity": "the binding energy at the best place found, in eV (positive for attraction)", "methods_and_checks": ["Plane-wave PAW DFT, on periodic arrays of dislocations 1 to 4 nm apart. PBEsol relaxed the structures, or RPBE those of Fe, Co and Ni, and the other methods are single points. This kind of calculation narrowly missed its check against measurements. r²SCAN gave 9 of 13 bindings within a factor of 1.5 (median error 18%), while H in Al, N in Fe, O in Ta and Ag in Al were 36 to 70% too weak. Differences between like cases had 13 of 16 signs right, but a median error of 53%, where 50% was allowed. That covers only the hosts Al, Fe, Ni, Cu, Ag, Ta and W."], "members": [{"member": "1/2⟨111⟩ edge dislocation", "PBEsol": 1.04, "r²SCAN": 1.11, "RPBE": 1.0}, {"member": "1/2⟨111⟩ screw dislocation", "PBEsol": 1.07, "r²SCAN": 1.04, "RPBE": 1.01}, {"member": "1/2⟨111⟩ 71° mixed dislocation", "PBEsol": 0.87, "r²SCAN": 0.86, "RPBE": 0.86}, {"member": "⟨100⟩ edge dislocation", "PBEsol": 1.39, "r²SCAN": 1.48, "RPBE": 1.33}], "agreement": {"margin": 0.03, "all methods": {"on_each_member's_sign": {"agree": 4, "disagree": 0}, "on_each_pair's_order": {"agree": 5, "disagree": 0, "too_close_to_tell": 1}}, "r²SCAN against PBEsol": {"on_each_member's_sign": {"agree": 4, "disagree": 0}, "on_each_pair's_order": {"agree": 5, "disagree": 0, "too_close_to_tell": 1}, "mean_difference": 0.03, "mean_absolute_difference_as_percent_of_the_mean_size": 4.6, "mean_absolute_difference_in_changes_between_members_as_percent_of_their_mean_size": 27.7}, "RPBE against PBEsol": {"on_each_member's_sign": {"agree": 4, "disagree": 0}, "on_each_pair's_order": {"agree": 5, "disagree": 0, "too_close_to_tell": 1}, "mean_difference": -0.0425, "mean_absolute_difference_as_percent_of_the_mean_size": 3.9, "mean_absolute_difference_in_changes_between_members_as_percent_of_their_mean_size": 10.7}}}]}